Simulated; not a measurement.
{"material": "P-4m2 CdZnTe₂(001) [zincblende (100)] on Pca2₁ PtGeSe(010)", "family": "junctions of semiconductors and insulators", "design": {"substrate": "PtGeSe", "film": "CdZnTe2", "fit": 1}, "method": "One abrupt interface between two stoichiometric slabs in vacuum, at 0 K, with the film strained to the substrate. Indices are on the axes of each space group's standard setting. Each crystal was relaxed beforehand in r²SCAN+rVV10 in VASP. The learned potential PET-MAD ranked its faces and endings, and with D3 chose the arrangement, and but for magnetic metals and some other magnets set the film's thinning and inner displacements and each slab's far face, which DFT holds as they are. r²SCAN+rVV10 in our DFT code (PAW, 480 eV, dipole correction) relaxed up to 6 Å on each side of the interface, and the same atoms of each slab alone, for up to three pairs of endings. The values are those of the pair with the highest work of separation less the cost of its two cuts, which is the potential's less what the bare slabs gain in DFT. Band edges are those of the unstrained bulk crystals in HSE06, plus any spin–orbit shift from r²SCAN in VASP, lined up by the atoms' potentials in each slab's middle, and followed to the interface along any field there.", "check_against_measurements": {"summary": "The valence offsets were compared with published measurements on 103 pairs, whatever face was measured, and the conduction offsets on 40, many of them derived from measured gaps. They were 0.91 and 0.93 eV off (root mean square). Half of the valence offsets were within 0.38 eV, but 19 missed by over 1 eV, and the worst by 3.9 eV. Sorted afterwards, those with a face that is said to be made neutral by a partly filled plane, or with a warning of a field, did no better than predicting no change, and those with a gap of over 6 eV were about 1.2 eV off. The work and the dipole are unchecked. About a fifth of the library was added after this comparison: most of its magnets, ordered alloys and semimetals, every crystal of over 24 atoms, and those with Pr, Nd or a noble gas.", "properties": {"valence offset": {"bar": "missed, with a mean error in a change of 0.92 eV, against a bar of 0.35 and 1.76 for predicting no change", "least_change_taken_as_resolved": "0.95 eV"}, "conduction offset": {"bar": "missed, with a mean error in a change of 0.70 eV, against a bar of 0.35 and 1.42 for predicting no change", "least_change_taken_as_resolved": "0.95 eV"}}}, "warnings": ["Under this face, CdZnTe₂'s ordered cell has planes with unlike shares of Cd and Zn, where a random alloy's are alike. So its bare levels and the values belong to this ordering and ending, and needn't be the alloy's.", "CdZnTe₂ is a small ordered cell, which stands for a crystal whose mixed atoms are usually disordered. Its gap and band edges may differ from a random one's by a few tenths of an eV.", "Nothing tests how far the two crystals would react in time, or whether this interface could be grown. Other faces, endings or oxygen contents can give very different values."], "caution": "Some of these results are doubtful; see the notes after them.", "substrate": {"formula": "PtGeSe", "space_group": "Pca2_1", "lattice_lengths_A": [6.037, 6.093, 6.01], "face": "(010)", "cells_in_the_ending": 1, "outer_planes_before_relaxing": "Se₂, Pt₂ at 0.8 Å, Ge₂ at 1.5 Å, Ge₂ at 3.0 Å", "on_the_relaxed_bare_face": "each element's outermost atom lies at a depth of 0.0 Å for Se, 0.9 Å for Pt and 1.4 Å for Ge", "hse06_gap_eV": 0.9, "r2scan_rvv10_gap_without_spin_orbit_coupling_eV": 0.67, "spin_orbit_coupling_included": true, "bare_ionisation_energy_eV": 5.89, "bare_electron_affinity_eV": 4.99}, "film": {"formula": "CdZnTe2", "space_group": "P-4m2", "lattice_lengths_A": [4.431, 4.431, 6.381], "face": "(001)", "cells_in_the_ending": 2, "outer_planes_before_relaxing": "Zn, Te₂ at 1.5 Å", "on_the_relaxed_bare_face": "each element's outermost atom lies at a depth of 0.0 Å for Zn, 0.0 Å for Te and 1.9 Å for Cd", "note": "The lattice lengths are the unstrained crystal's, and the bare levels the strained film's.", "hse06_gap_eV": 1.53, "r2scan_rvv10_gap_without_spin_orbit_coupling_eV": 1.36, "spin_orbit_coupling_included": true, "bare_ionisation_energy_eV": 5.1, "bare_electron_affinity_eV": 3.57}, "fit": "2 cells of CdZnTe₂(001) on 1 of PtGeSe(010), with [110] along [001], in 36.3 Å² and 80 atoms; the film is strained by −3.6% and −4.1% in the plane and +4.5% along its normal", "values": {"valence_offset_eV": 0.12, "conduction_offset_eV": 0.75, "work_of_separation_J_per_m2": 0.74, "shortest_distance_across_A": 2.56, "interface_dipole_eV": -0.67, "alignment": "between types I and II, as the two valence edges are nearly level"}, "standard_errors": {}, "definitions": {"valence_offset_eV": "The film's valence edge less the substrate's.", "conduction_offset_eV": "The film's conduction edge less the substrate's.", "work_of_separation_J_per_m2": "The energy to part the interface into two relaxed slabs, with the film still strained.", "shortest_distance_across_A": "The shortest distance between an atom of the substrate and one of the film.", "interface_dipole_eV": "How far joining raises the film's levels against the substrate's, from where a common vacuum level puts them."}, "search": ["the learned potential PET-MAD, with D3's dispersion, relaxed 32 placings, and has a work of separation of 0.82 J/m² for this one", "PtGeSe ends, before relaxing and in one cell of its face, in Se₂, Pt₂ at 0.8 Å, Ge₂ at 1.5 Å, Ge₂ at 3.0 Å", "CdZnTe₂(001) is made neutral by a partly filled outer plane, and ends, before relaxing and in 2 cells of its face, in Zn, Te₂ at 1.5 Å", "CdZnTe₂'s indices are on its ordered cell's axes, and its (001) is the (100) face of its parent zincblende"], "other_endings": [], "bonding": "shortest distance across 2.56 Å (Zn–Se, the film's atom first); contacts within 1.17 times their covalent radii and 0.7 Å of both atoms' shortest: Zn–Se 5.5 per nm² at 2.56–2.66 Å, Te–Pt 5.5 per nm² at 3.02–3.15 Å", "structure": {"cell_A": [[6.01, 0.0, 0.0], [0.0, 6.037, 0.0], [0.0, 0.0, 64.0]], "symbols": "Se Se Pt Pt Ge Ge Ge Ge Pt Pt Se Se Se Se Pt Pt Ge Ge Ge Ge Pt Pt Se Se Se Se Pt Pt Ge Ge Ge Ge Pt Pt Se Se Se Se Pt Pt Ge Ge Ge Ge Pt Pt Se Se Zn Te Te Cd Cd Te Te Zn Zn Te Te Cd Cd Te Te Zn Zn Te Te Cd Cd Te Te Zn Zn Te Te Cd Cd Te Te Zn", "substrate_atoms": 48, "positions_from_the_learned_potential_A": [[3.71, 5.34, 7.69], [0.71, 3.72, 7.69], [5.99, 6.03, 8.56], [2.98, 3.03, 8.57], [2.28, 0.7, 9.1], [5.29, 2.32, 9.1], [5.25, 5.31, 10.74], [2.25, 3.74, 10.74], [3.0, 6.0, 11.4], [6.0, 3.06, 11.4], [0.68, 0.71, 12.14], [3.69, 2.31, 12.14], [3.7, 5.33, 13.82], [0.69, 3.72, 13.82], [0.02, 0.05, 14.57], [3.03, 2.97, 14.57], [2.3, 0.72, 15.27], [5.3, 2.3, 15.27], [5.3, 5.32, 16.8], [2.3, 3.73, 16.8], [3.03, 5.98, 17.5], [0.02, 3.07, 17.5], [0.69, 0.7, 18.25], [3.7, 2.32, 18.25], [3.7, 5.33, 19.91], [0.69, 3.72, 19.91], [0.02, 0.05, 20.66], [3.03, 2.97, 20.66], [2.3, 0.72, 21.36], [5.3, 2.3, 21.36], [5.3, 5.32, 22.89], [2.3, 3.73, 22.89], [3.03, 5.98, 23.59], [0.02, 3.07, 23.59], [0.69, 0.7, 24.34], [3.7, 2.32, 24.34], [3.69, 5.33, 26.01], [0.69, 3.73, 26.01], [0.01, 0.04, 26.75], [3.02, 2.98, 26.76], [2.29, 0.72, 27.44], [5.28, 2.29, 27.42], [5.28, 5.3, 28.99], [2.28, 3.76, 29.0], [3.02, 6.02, 29.67], [0.02, 3.03, 29.62], [0.68, 0.65, 30.37], [3.71, 2.36, 30.39], [2.1, 4.54, 56.31], [3.82, 2.81, 56.3], [0.38, 0.22, 56.29], [2.11, 1.52, 54.45], [5.11, 4.53, 54.45], [0.61, 3.03, 52.63], [3.6, 6.03, 52.63], [2.1, 4.53, 51.11], [5.1, 1.51, 51.11], [3.6, 3.02, 49.58], [0.6, 0.0, 49.58], [2.1, 1.51, 47.77], [5.1, 4.53, 47.77], [0.6, 3.02, 45.97], [3.6, 0.0, 45.97], [2.1, 4.53, 44.44], [5.1, 1.51, 44.44], [3.6, 3.02, 42.91], [0.6, 0.0, 42.91], [2.1, 1.51, 41.1], [5.1, 4.53, 41.1], [0.6, 3.02, 39.3], [3.6, 0.0, 39.3], [2.1, 4.53, 37.77], [5.1, 1.51, 37.77], [3.55, 2.95, 36.26], [0.63, 0.05, 36.24], [2.11, 1.49, 34.29], [5.12, 4.47, 34.56], [0.82, 3.39, 32.66], [3.49, 5.72, 32.65], [5.25, 1.46, 32.3]], "relaxed_positions_A": [[3.71, 5.34, 7.69], [0.71, 3.72, 7.69], [5.99, 6.03, 8.56], [2.98, 3.03, 8.57], [2.28, 0.7, 9.1], [5.29, 2.32, 9.1], [5.25, 5.31, 10.74], [2.25, 3.74, 10.74], [3.0, 6.0, 11.4], [6.0, 3.06, 11.4], [0.68, 0.71, 12.14], [3.69, 2.31, 12.14], [3.7, 5.33, 13.82], [0.69, 3.72, 13.82], [0.02, 0.05, 14.57], [3.03, 2.97, 14.57], [2.3, 0.72, 15.27], [5.3, 2.3, 15.27], [5.3, 5.32, 16.8], [2.3, 3.73, 16.8], [3.03, 5.98, 17.5], [0.02, 3.07, 17.5], [0.69, 0.7, 18.25], [3.7, 2.32, 18.25], [3.7, 5.33, 19.91], [0.69, 3.72, 19.91], [0.02, 0.05, 20.66], [3.03, 2.97, 20.66], [2.3, 0.72, 21.36], [5.3, 2.3, 21.36], [5.3, 5.32, 22.89], [2.3, 3.73, 22.89], [3.03, 5.98, 23.59], [0.02, 3.07, 23.59], [0.69, 0.7, 24.34], [3.7, 2.32, 24.34], [3.69, 5.34, 26.02], [0.69, 3.72, 26.02], [0.01, 0.04, 26.76], [3.01, 2.98, 26.76], [2.28, 0.73, 27.45], [5.27, 2.29, 27.43], [5.29, 5.31, 29.01], [2.29, 3.76, 29.01], [3.02, 6.02, 29.67], [0.02, 3.04, 29.63], [0.7, 0.67, 30.38], [3.72, 2.35, 30.4], [2.08, 4.53, 56.31], [3.8, 2.81, 56.3], [0.36, 0.22, 56.29], [2.09, 1.51, 54.44], [5.09, 4.52, 54.45], [0.59, 3.02, 52.62], [3.58, 6.03, 52.62], [2.08, 4.53, 51.11], [5.09, 1.51, 51.11], [3.59, 3.02, 49.58], [0.58, -0.0, 49.58], [2.08, 1.51, 47.77], [5.09, 4.53, 47.77], [0.58, 3.02, 45.96], [3.59, -0.0, 45.96], [2.08, 4.53, 44.43], [5.09, 1.51, 44.43], [3.59, 3.02, 42.9], [0.58, -0.0, 42.9], [2.08, 1.51, 41.1], [5.09, 4.53, 41.1], [0.58, 3.02, 39.29], [3.59, -0.0, 39.29], [2.08, 4.53, 37.76], [5.09, 1.51, 37.76], [3.53, 2.94, 36.24], [0.62, 0.06, 36.23], [2.12, 1.47, 34.27], [5.13, 4.45, 34.58], [0.82, 3.39, 32.65], [3.49, 5.68, 32.63], [5.27, 1.42, 32.35]], "largest_force_eV_per_A": 0.028}, "notes_on_the_results": {"warnings": ["CdZnTe₂'s bare levels, and so the dipole, are those of its partly filled plane, and may be far from a real surface's. So may the line-up, where the crystals hardly bond.", "The joined cell has rearranged, moving an atom of Zn in CdZnTe₂ by 1.3 Å, and another search could end elsewhere.", "Alone, the slab of CdZnTe₂ has rearranged, moving an atom of Zn by 1.4 Å, much as in the joined cell. Its bare levels are that slab's, and the work is measured against it."]}, "run_times": ["structure search with the learned potential PET-MAD and D3 (80 atoms): 168 s on 16 vCPUs (AMD EPYC).", "r²SCAN+rVV10 potentials and edges of a bulk crystal in our DFT code, 2 runs (4 to 12 atoms): 5 to 9 s each on 16 vCPUs (AMD EPYC).", "HSE06 band edges of a bulk crystal in our DFT code, 2 runs (4 to 12 atoms): 8 to 22 s each on 16 vCPUs (AMD EPYC).", "r²SCAN+rVV10 relaxation of a slab in our DFT code, 3 runs (32 to 80 atoms): 47 to 644 s each on 16 vCPUs (AMD EPYC).", "r²SCAN+rVV10 single point of a slab in our DFT code, 3 runs (32 to 80 atoms): 25 to 132 s each on 16 vCPUs (AMD EPYC)."]}